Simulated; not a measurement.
{"formula": "SrZnP14", "space_group": "Pnma", "property": "effective masses", "method": {"name": "r²SCAN without spin–orbit coupling or phonons, as the bare bands' conductivity masses, averaged over each edge's carriers at 300 K", "program": "The DFT code and BoltzTraP2 26.3.1", "known_error": "In our tests against HSE06 with spin–orbit coupling, r²SCAN's mean masses were 8% off for the electrons of 12 semiconductors and 13% off for the holes of nine, which were mostly too light."}, "notes": ["A carrier's mass is the harmonic mean over directions.", "The distance to the next band is the least at one k-point, among the states within 0.1 eV of the edge.", "A density-of-states mass gives the effective density of states at 300 K, and can lie under the conductivity mass where a band isn't parabolic.", "The calculated cell is nearly 3 copies of a smaller one. That folds the bands, so the next band can be the same one, brought from another wavevector.", "The remaining notes are on the crystal's structure and ground state.", "The gap in r²SCAN is typically 20 to 30% too narrow, by our tests."], "values": {"electron_mass_mₑ": 0.83, "electron_masses_by_direction_mₑ": {"along b": 0.49, "along c": 0.72, "along a": 5.1}, "electron_density_of_states_mass_mₑ": 3.6, "effective_density_of_conduction_states_at_300_K_per_cm3": 1.7e+20, "distance_to_the_next_conduction_band_eV": 0.0, "hole_mass_mₑ": 2.1, "hole_masses_by_direction_mₑ": {"along b": 1.4, "along c": 2.5, "along a": 3.5}, "hole_density_of_states_mass_mₑ": 1.8, "effective_density_of_valence_states_at_300_K_per_cm3": 5.9e+19, "distance_to_the_next_valence_band_eV": 0.0}, "structure": {"cell": {"a": 12.777, "b": 9.857, "c": 10.606}, "sites": [["Sr", "4c", 0.1969, 0.25, 0.0557], ["Zn", "4c", 0.3223, 0.25, 0.4951], ["P", "4c", 0.0602, 0.25, 0.7226], ["P", "4c", 0.1798, 0.25, 0.3478], ["P", "4c", 0.4177, 0.25, 0.8988], ["P", "4c", 0.4712, 0.25, 0.3506], ["P", "8d", 0.0283, 0.0783, 0.851], ["P", "8d", 0.0652, 0.5865, 0.7157], ["P", "8d", 0.0792, 0.0819, 0.4142], ["P", "8d", 0.1415, 0.5563, 0.1266], ["P", "8d", 0.1765, 0.5796, 0.3273]], "relaxed_in": "r²SCAN", "starting_structure": "a guess, made by putting other elements into another crystal's structure, and relaxing or resizing it with learned potentials"}, "ground_state": {"method": "r²SCAN", "program": "dft", "energy_above_hull_meV_per_atom": 0, "magnetic_order": "none"}, "run_times": {"this_property": ["r²SCAN single point with band energies, 7 runs (64 atoms, 8 k-points): from 11 s (bands at 1 k-point) to 5.5 min (bands at 320 k-points) on 16 vCPUs, summing to 16 min.", "BoltzTraP2, band interpolation and Boltzmann transport (64 atoms, 20 bands, 583 irreducible k-points): 10 s on 4 vCPUs (AMD EPYC).", "Together these used 4.2 vCPU-hours."]}}